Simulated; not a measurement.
{"series": "Pairs of an interstitial H with a defect on a site of Te in zinc-blende ZnTe, at the charge 0", "what_changes": "the partner", "about": "These values are gathered from the members' own records, and the series may have further members that aren't given here. A pair of members is compared in the methods that have both. The methods disagree on it if two put it in opposite orders, each by more than any stated margin, and it's otherwise too close to tell if one is within that margin. Signs are counted likewise. A percentage is null where the mean size is within the margin. Agreement between methods doesn't show that they're right.", "quantities": [{"quantity": "the relaxation volume, in Å³", "methods_and_checks": ["Plane-wave PAW DFT, from supercells' stresses, with each method on its own lattice. Against measurements, and as a share of their mean size, HSE06 missed the volumes of 12 dopants in Si, Ge, GaAs and diamond by 20% on average, the pressure shifts of 16 levels in Si, Ge, GaAs and InP by 19%, and the traceless dipoles of 6 defects in Si and diamond by 26%, with every clear sign right. Most of those levels' shifts are largely the band's own. No other host was checked, and so no oxide or nitride."], "members": [{"member": "Cl on a site of Te", "HSE06": -2.5, "DD-r²SCAN": -3.1, "r²SCAN": -3.2}, {"member": "N on a site of Te", "HSE06": -22.0, "DD-r²SCAN": -22.0, "r²SCAN": -22.2}, {"member": "P on a site of Te", "HSE06": -3.5, "DD-r²SCAN": -4.3, "r²SCAN": -4.8}], "agreement": {"margin": 0.7, "all methods": {"on_each_member's_sign": {"agree": 3, "disagree": 0}, "on_each_pair's_order": {"agree": 3, "disagree": 0}}, "DD-r²SCAN against HSE06": {"on_each_member's_sign": {"agree": 3, "disagree": 0}, "on_each_pair's_order": {"agree": 3, "disagree": 0}, "mean_difference": -0.467, "mean_absolute_difference_as_percent_of_the_mean_size": 5.0, "mean_absolute_difference_in_changes_between_members_as_percent_of_their_mean_size": 4.1}, "r²SCAN against HSE06": {"on_each_member's_sign": {"agree": 3, "disagree": 0}, "on_each_pair's_order": {"agree": 3, "disagree": 0}, "mean_difference": -0.733, "mean_absolute_difference_as_percent_of_the_mean_size": 7.9, "mean_absolute_difference_in_changes_between_members_as_percent_of_their_mean_size": 5.6}}}]}